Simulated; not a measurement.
{"material": "Pm-3m ZrRu(100) on Fm-3m MgO(100)", "family": "metals on semiconductors and insulators", "design": {"substrate": "MgO", "film": "ZrRu", "fit": 1}, "method": "One abrupt interface between two stoichiometric slabs in vacuum, at 0 K, with the film strained to the substrate. Indices are on the axes of each space group's standard setting. Each crystal was relaxed beforehand in r²SCAN+rVV10 in VASP. The learned potential PET-MAD ranked its faces and endings, and with D3 chose the arrangement, and but for magnetic metals and some other magnets set the film's thinning and inner displacements and each slab's far face, which DFT holds as they are. r²SCAN+rVV10 in our DFT code (PAW, 480 eV, dipole correction) relaxed up to 6 Å on each side of the interface, and the same atoms of each slab alone, for up to three pairs of endings. The values are those of the pair with the highest work of separation less the cost of its two cuts, which is the potential's less what the bare slabs gain in DFT. Band edges are those of the unstrained bulk crystals in HSE06, plus any spin–orbit shift from r²SCAN in VASP, lined up by the atoms' potentials in each slab's middle, and followed to the interface along any field there.", "check_against_measurements": {"summary": "The barriers were compared with published measurements on 249 pairs, whatever face was measured and with a pair's two barriers related by its measured gap, and were 0.45 eV off for electrons and 0.53 for holes (root mean square), with the largest misses on wide gaps. Their differences between two substrates under one metal beat predicting none, though for electrons only narrowly without the gaps of over 5 eV, but those between two metals on one substrate didn't: they were 0.44 eV off against 0.38, though 70% of those measured at 0.2 eV or more had the right sign. The works were compared with those of 62 pairs, mostly from liquid drops on ceramics or glass and then raised by 28% (the median by which the solid metals' calculated surface energies exceed their liquids' measured surface tensions), and were 0.76 J/m² too high on average, most of all on nitrides, SiC and diamond, and their differences were worse than predicting none (1.04 against 0.54 J/m²). The dipole is unchecked. Where two metals' barriers were calculated to differ by 0.65 eV or more, the measured difference was typically a third of that, so a ranking of metals is the calculation's, and may not hold in real contacts. The 25 electron barriers that were calculated at 0.6 eV or less, with 1.5 eV or more for holes, were 0.5 eV too low on average. About a fifth of the library was added after this comparison: most of its magnets, ordered alloys and semimetals, every crystal of over 24 atoms, and those with Pr, Nd or a noble gas. Eleven electron barriers with those metals, seven of them Cr's, were then 0.77 eV off, or 0.43 without Cr on BN, which was 2.2 eV too low. Three more were stopped unfinished.", "properties": {"electron barrier": {"bar": "missed, with an error in a change of substrate of 0.63 eV, against a bar of 0.40 and 1.31 for predicting no change", "least_change_taken_as_resolved": "0.65 eV"}, "hole barrier": {"bar": "missed, with an error in a change of substrate of 0.80 eV, against a bar of 0.40 and 1.71 for predicting no change", "least_change_taken_as_resolved": "0.8 eV"}}, "failed": {"a barrier's change between two metals on one substrate": "an error of 0.44 eV, against a bar of 0.40 and 0.38 for predicting no change", "work of separation": "an error in a change of 1.04 J/m², against a bar of 0.45 and 0.54 for predicting no change"}}, "known_limit": "Against measurements of liquid metals on crystals with a gap, this method's works of separation did worse than predicting no change. They are those of ideal, clean faces, and can be many times the measured ones, above all on diamond, SiC and nitrides. Our DFT code often warns that a k-mesh, which is shifted off Γ, lacks the crystal's symmetry. For 107 bulk crystals with that warning, the HSE06 gaps were within 0.1 eV of VASP's. Its effect on the slabs is untested.", "warnings": ["Nothing tests how far the two crystals would react in time, or whether this interface could be grown. Other faces, endings or oxygen contents can give very different values."], "substrate": {"formula": "MgO", "space_group": "Fm-3m", "lattice_lengths_A": [4.185, 4.185, 4.185], "face": "(100)", "cells_in_the_ending": 1, "outer_planes_before_relaxing": "MgO, MgO at 2.1 Å", "on_the_relaxed_bare_face": "each element's outermost atom lies at a depth of 0.0 Å for O and 0.0 Å for Mg", "hse06_gap_eV": 6.69, "r2scan_rvv10_gap_without_spin_orbit_coupling_eV": 5.78, "spin_orbit_coupling_included": false, "bare_ionisation_energy_eV": 6.3, "bare_electron_affinity_eV": -0.39}, "film": {"formula": "ZrRu", "space_group": "Pm-3m", "lattice_lengths_A": [3.254, 3.254, 3.254], "face": "(100)", "cells_in_the_ending": 1, "outer_planes_before_relaxing": "Ru, Zr at 1.6 Å", "on_the_relaxed_bare_face": "each element's outermost atom lies at a depth of 0.0 Å for Ru and 1.3 Å for Zr", "note": "The lattice lengths are the unstrained crystal's, and the bare levels the strained film's.", "bare_work_function_eV": 4.15}, "fit": "4 cells of ZrRu(100) on 5 of MgO(100), with [001] along [01-3], in 43.8 Å² and 122 atoms; the film is strained by +1.7% and +1.7% in the plane and −0.5% along its normal", "values": {"electron_barrier_eV": 3.12, "hole_barrier_eV": 3.58, "work_of_separation_J_per_m2": 1.39, "shortest_distance_across_A": 2.36, "interface_dipole_eV": 1.43}, "standard_errors": {}, "definitions": {"electron_barrier_eV": "The substrate's conduction edge less the Fermi level.", "hole_barrier_eV": "The Fermi level less the substrate's valence edge.", "work_of_separation_J_per_m2": "The energy to part the interface into two relaxed slabs, with the film still strained.", "shortest_distance_across_A": "The shortest distance between an atom of the substrate and one of the film.", "interface_dipole_eV": "How far joining raises the film's levels against the substrate's, from where a common vacuum level puts them."}, "search": ["the learned potential PET-MAD, with D3's dispersion, relaxed 32 placings of 2 pairs of endings, and has a work of separation of 1.59 J/m² for this one", "MgO ends, before relaxing and in one cell of its face, in MgO, MgO at 2.1 Å", "ZrRu ends, before relaxing and in one cell of its face, in Ru, Zr at 1.6 Å"], "other_endings": ["in the same DFT with ZrRu ending in Zr, Ru at 1.6 Å, which ranks 0.33 J/m² behind: electron barrier 1.85 eV, hole barrier 4.84 eV, dipole +2.65 eV and work of separation 1.03 J/m², with a bare work function of 4.11 eV for ZrRu and Zr–O nearest across (its joined cell's furthest atom, of Zr, moved 0.56 Å; less sure, for a field in a slab)"], "bonding": "shortest distance across 2.36 Å (Ru–O, the film's atom first); contacts within 1.17 times their covalent radii and 0.7 Å of both atoms' shortest: Ru–O 9.1 per nm² at 2.36 Å, Ru–Mg 9.1 per nm² at 2.67 Å, Zr–Mg 2.3 per nm² at 3.60 Å", "structure": {"cell_A": [[2.959, 5.918, 0.0], [-5.918, 2.959, 0.0], [0.0, 0.0, 43.2]], "symbols": "Mg O Mg O Mg O Mg O Mg O Mg O Mg O Mg O Mg O Mg O Mg O Mg O Mg O Mg O Mg O Mg O Mg O Mg O Mg O Mg O Mg O Mg O Mg O Mg O Mg O Mg O Mg O Mg O Mg O Mg O Mg O Mg O Mg O Mg O Mg O Mg O Mg O Mg O Mg O Mg O Mg O Mg O Mg O Mg O Mg O Zr Ru Zr Ru Zr Ru Zr Ru Zr Ru Zr Ru Zr Ru Zr Ru Zr Ru Zr Ru Zr Ru Zr Ru Zr Ru Zr Ru Zr Ru Zr Ru", "substrate_atoms": 90, "positions_from_the_learned_potential_A": [[-2.96, 2.96, 6.58], [-1.48, 4.44, 6.56], [-1.48, 4.44, 8.66], [-2.96, 2.96, 8.68], [-0.0, 5.92, 10.76], [-1.48, 4.44, 10.78], [-1.48, 4.44, 12.86], [-2.96, 5.92, 12.86], [-2.96, 2.96, 14.95], [-1.48, 4.44, 14.95], [-1.48, 4.44, 17.04], [-0.0, 2.96, 17.04], [-2.97, 2.96, 19.15], [-1.48, 4.44, 19.12], [-1.5, 4.44, 21.25], [-2.98, 2.96, 21.22], [-2.98, 2.88, 23.34], [-1.52, 4.41, 23.33], [-2.96, 5.92, 6.58], [-1.48, 7.4, 6.56], [-1.48, 7.4, 8.66], [-2.96, 5.92, 8.68], [-2.96, 2.96, 10.76], [-1.48, 7.4, 10.78], [-1.48, 7.4, 12.86], [-2.96, 8.88, 12.86], [-2.96, 5.92, 14.95], [-1.48, 7.4, 14.95], [-1.48, 7.4, 17.04], [-0.0, 5.92, 17.04], [-2.96, 5.92, 19.14], [-1.48, 7.39, 19.12], [-1.48, 7.37, 21.25], [-2.96, 5.92, 21.23], [-2.95, 5.92, 23.52], [-1.44, 7.36, 23.34], [2.96, 5.92, 6.58], [-4.44, 4.44, 6.56], [-4.44, 4.44, 8.66], [2.96, 5.92, 8.68], [-2.96, 5.92, 10.76], [-4.44, 4.44, 10.78], [-4.44, 4.44, 12.86], [0.0, 2.96, 12.86], [0.0, 0.0, 14.95], [-4.44, 4.44, 14.95], [-4.44, 4.44, 17.04], [-2.96, 2.96, 17.04], [-5.91, 2.96, 19.15], [-4.44, 4.44, 19.12], [-4.43, 4.46, 21.25], [-5.89, 2.95, 21.22], [0.03, 0.08, 23.34], [-4.47, 4.48, 23.33], [-0.0, 2.96, 6.58], [1.48, 4.44, 6.56], [1.48, 4.44, 8.66], [-0.0, 2.96, 8.68], [2.96, 5.92, 10.76], [1.48, 4.44, 10.78], [1.48, 4.44, 12.86], [0.0, 5.92, 12.86], [0.0, 2.96, 14.95], [1.48, 4.44, 14.95], [1.48, 4.44, 17.04], [-2.96, 5.92, 17.04], [0.0, 2.97, 19.15], [1.49, 4.44, 19.12], [1.5, 4.44, 21.25], [0.01, 2.98, 21.22], [-0.07, 2.98, 23.34], [1.53, 4.47, 23.34], [-0.0, 5.92, 6.58], [-1.48, 1.48, 6.56], [-1.48, 1.48, 8.66], [-0.0, 5.92, 8.68], [-0.0, 2.96, 10.76], [-1.48, 1.48, 10.78], [-1.48, 1.48, 12.86], [-2.96, 2.96, 12.86], [0.0, 5.92, 14.95], [-1.48, 1.48, 14.95], [-1.48, 1.48, 17.04], [2.96, 5.92, 17.04], [-0.0, 5.91, 19.15], [-1.48, 1.48, 19.13], [-1.48, 1.48, 21.21], [-0.0, 5.89, 21.22], [0.08, 5.89, 23.34], [-1.47, 1.48, 23.19], [-4.42, 2.97, 36.64], [-2.21, 3.7, 35.16], [-4.42, 2.97, 33.46], [-2.21, 3.71, 31.86], [-4.42, 2.97, 30.2], [-2.2, 3.69, 28.66], [-4.43, 2.96, 26.94], [-2.05, 3.89, 25.6], [-2.94, 5.93, 36.64], [-0.73, 6.66, 35.16], [-2.95, 5.93, 33.46], [-0.73, 6.66, 31.86], [-2.95, 5.93, 30.23], [-0.72, 6.67, 28.66], [-2.95, 5.92, 27.01], [-0.93, 6.83, 25.6], [-1.47, 1.49, 36.64], [0.75, 2.22, 35.16], [-1.47, 1.49, 33.46], [0.75, 2.23, 31.86], [-1.47, 1.48, 30.14], [0.74, 2.21, 28.66], [-1.47, 1.48, 26.75], [0.94, 2.05, 25.6], [0.01, 4.45, 36.64], [2.23, 5.18, 35.16], [0.01, 4.45, 33.46], [2.23, 5.19, 31.86], [0.01, 4.44, 30.2], [2.22, 5.19, 28.66], [0.0, 4.44, 26.93], [2.06, 4.98, 25.6]], "relaxed_positions_A": [[-2.96, 2.96, 6.58], [-1.48, 4.44, 6.56], [-1.48, 4.44, 8.66], [-2.96, 2.96, 8.68], [-0.0, 5.92, 10.76], [-1.48, 4.44, 10.78], [-1.48, 4.44, 12.86], [-2.96, 5.92, 12.86], [-2.96, 2.96, 14.95], [-1.48, 4.44, 14.95], [-1.48, 4.44, 17.04], [0.0, 2.96, 17.04], [-2.97, 2.96, 19.14], [-1.49, 4.44, 19.14], [-1.5, 4.44, 21.25], [-2.99, 2.97, 21.24], [-2.98, 2.88, 23.34], [-1.53, 4.4, 23.39], [-2.96, 5.92, 6.58], [-1.48, 7.4, 6.56], [-1.48, 7.4, 8.66], [-2.96, 5.92, 8.68], [-2.96, 2.96, 10.76], [-1.48, 7.4, 10.78], [-1.48, 7.4, 12.86], [-2.96, 8.88, 12.86], [-2.96, 5.92, 14.95], [-1.48, 7.4, 14.95], [-1.48, 7.4, 17.04], [0.0, 5.92, 17.04], [-2.96, 5.92, 19.14], [-1.48, 7.39, 19.14], [-1.48, 7.38, 21.25], [-2.96, 5.92, 21.27], [-2.96, 5.92, 23.46], [-1.44, 7.34, 23.39], [2.96, 5.92, 6.58], [-4.44, 4.44, 6.56], [-4.44, 4.44, 8.66], [2.96, 5.92, 8.68], [-2.96, 5.92, 10.76], [-4.44, 4.44, 10.78], [-4.44, 4.44, 12.86], [0.0, 2.96, 12.86], [0.0, 0.0, 14.95], [-4.44, 4.44, 14.95], [-4.44, 4.44, 17.04], [-2.96, 2.96, 17.04], [-5.91, 2.96, 19.14], [-4.44, 4.45, 19.14], [-4.44, 4.46, 21.25], [-5.89, 2.95, 21.24], [0.02, 0.08, 23.34], [-4.48, 4.49, 23.39], [-0.0, 2.96, 6.58], [1.48, 4.44, 6.56], [1.48, 4.44, 8.66], [-0.0, 2.96, 8.68], [2.96, 5.92, 10.76], [1.48, 4.44, 10.78], [1.48, 4.44, 12.86], [0.0, 5.92, 12.86], [0.0, 2.96, 14.95], [1.48, 4.44, 14.95], [1.48, 4.44, 17.04], [-2.96, 5.92, 17.04], [0.0, 2.97, 19.14], [1.49, 4.44, 19.14], [1.5, 4.44, 21.25], [0.01, 2.99, 21.24], [-0.08, 2.98, 23.34], [1.53, 4.48, 23.39], [-0.0, 5.92, 6.58], [-1.48, 1.48, 6.56], [-1.48, 1.48, 8.66], [-0.0, 5.92, 8.68], [-0.0, 2.96, 10.76], [-1.48, 1.48, 10.78], [-1.48, 1.48, 12.86], [-2.96, 2.96, 12.86], [0.0, 5.92, 14.95], [-1.48, 1.48, 14.95], [-1.48, 1.48, 17.04], [2.96, 5.92, 17.04], [-0.0, 5.91, 19.14], [-1.48, 1.48, 19.15], [-1.48, 1.48, 21.22], [-0.01, 5.89, 21.24], [0.08, 5.9, 23.34], [-1.48, 1.48, 23.2], [-4.43, 2.97, 36.64], [-2.22, 3.7, 35.15], [-4.43, 2.96, 33.45], [-2.22, 3.7, 31.86], [-4.44, 2.96, 30.22], [-2.21, 3.68, 28.68], [-4.44, 2.96, 26.99], [-2.05, 3.89, 25.63], [-2.95, 5.93, 36.64], [-0.74, 6.66, 35.15], [-2.95, 5.92, 33.45], [-0.74, 6.66, 31.86], [-2.96, 5.92, 30.25], [-0.72, 6.66, 28.68], [-2.96, 5.92, 27.06], [-0.93, 6.82, 25.63], [-1.47, 1.49, 36.64], [0.74, 2.22, 35.15], [-1.47, 1.48, 33.45], [0.74, 2.22, 31.86], [-1.48, 1.48, 30.18], [0.73, 2.22, 28.68], [-1.48, 1.48, 26.84], [0.93, 2.05, 25.63], [0.01, 4.45, 36.64], [2.22, 5.18, 35.15], [0.01, 4.44, 33.45], [2.22, 5.18, 31.86], [0.0, 4.44, 30.22], [2.22, 5.19, 28.68], [0.0, 4.44, 26.99], [2.06, 4.99, 25.63]], "largest_force_eV_per_A": 0.01}, "run_times": ["structure search with the learned potential PET-MAD and D3 (122 atoms): 201 s on 16 vCPUs (AMD EPYC).", "r²SCAN+rVV10 potentials and edges of a bulk crystal in our DFT code (2 atoms): 6 s on 16 vCPUs (Intel Xeon).", "HSE06 band edges of a bulk crystal in our DFT code (2 atoms): 4 s on 16 vCPUs (AMD EPYC).", "r²SCAN+rVV10 relaxation of a slab in our DFT code, 3 runs (32 to 122 atoms): 152 to 2,795 s each on 16 vCPUs (AMD EPYC, Intel Xeon).", "r²SCAN+rVV10 single point of a slab in our DFT code, 3 runs (32 to 122 atoms): 110 to 887 s each on 16 vCPUs (AMD EPYC).", "r²SCAN+rVV10 relaxation of a slab in our DFT code, 2 runs (90 to 122 atoms): 133 to 429 s each on 16 vCPUs (AMD EPYC).", "r²SCAN+rVV10 single point of a slab in our DFT code, 2 runs (90 to 122 atoms): 52 to 360 s each on 16 vCPUs (AMD EPYC)."]}